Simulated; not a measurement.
{"subject": "Diffusion of Cl along the coincidence interface of Rh(111) with Al-terminated α-Al2O3(0001)", "series": ["Solutes and the host's own atoms diffusing along the coincidence interface of Rh(111) with Al-terminated α-Al2O3(0001), in which the moving element changes", "Diffusion of Cl along interfaces of Rh (fcc), in which the liner or cap changes"], "method": "Plane-wave PAW r²SCAN, at a cutoff of 540 eV, with no spin–orbit coupling, zero-point energy, tunnelling or entropy. The periodic cell has 164 sites and one defect, 9.3 Å from its images. Its size is fixed, as are the atoms at its second interface, 15.2 Å away through the Rh and 9.7 Å on the other side. The perfect crystal's cell has 108 sites, and meshes that are about as dense. A learned potential proposed the defect's forms and the hops between them, some of several atoms at once, from 4.5 Å into the Rh, where heights are negative, to 1.0 Å beyond the interface. The guest wasn't tried on the sites of the Al2O3 or inside that, where it may lie lower. An optimiser of ours then relaxed on r²SCAN's forces the forms that might be lowest, and the forms and saddles of the lowest routes, aiming at 0.03 eV/Å, on 6 k-points and with a Gaussian smearing of 0.25 eV. Those runs had no spin. It passed by those of the host's hops that the potential, corrected by the case's DFT results, put about 0.3 eV or more under their route's top. Hops in which atoms pass from site to site in a ring round the cell were left out. Each relaxed hop was traced from end to end, in steps that move no atom by more than about 1 Å, so a short one may have no points but its ends and its top. No frequencies were calculated. Each energy is a single point on 33 k-points, with a search for lower electronic states, extrapolated from a smearing of 0.15 eV. There the program solves a few k-points and interpolates to the rest, and the search's trials take a coarser mesh. The other methods are such single points on r²SCAN's deciding structures, on 33 k-points, scaled to their own volume of Rh: PBEsol (510 eV, lengths × 0.9943) and RPBE (510 eV, lengths × 1.0142). Lengths, charges and moments are r²SCAN's. A route is a chain of hops that carries Cl on without end, at least partly along the named direction, and its migration barrier is its highest point over that defect's lowest form. A guest and its vacancy or extra atom travel together, within about half the cell's width, so routes on which they part are left out. Each activation energy counts from the lowest state in its own cell, so where the interface binds the mover it can have a higher one than the crystal and still carry more. An activation energy adds the cost of forming that defect from the lowest state of Cl in the same cell, with the host's atoms taken from or given to the perfect crystal.", "known_errors": "In random cases without a gap, a second search, twice as hard and on another potential, changed the easiest direction's value by 0.03 eV on average (2% of the mean value), and by over 0.1 eV in 4 of 32, and the other direction's by 0.02 eV on average (1% of the mean value), and by over 0.1 eV in 3 of 32. In tests, mostly of metals' grain boundaries, a new search in a cell of about twice the area changed the easiest direction's value by 0.15 eV on average (8% of the mean value), and by over 0.1 eV in 7 of 12, and the other direction's by 0.13 eV on average (6% of the mean value), and by over 0.1 eV in 3 of 11. One ordered boundary or interface at 0 K isn't a real one, which is more disordered and has many routes.", "lab_check": "This sort missed its lab check, of activation energies along wires' interfaces. Differences between liners or caps were off by 0.39 eV, or 128% of their measured size. Real liners and caps are often amorphous, and ours are crystals.", "clean_interface": {"method": "r²SCAN", "surface_cells_of_wire_and_partner": [3, 1], "angle_between_their_shortest_lattice_vectors_deg": 30.0, "wire_strain_percent": 0, "partner_principal_strains_percent": [-2.2, -2.2], "wire_thickness_A": 15.2, "partner_thickness_A": 9.7, "wire_atoms_in_a_full_layer": 12, "wire_atoms_added_at_the_interface": 0, "wires_outer_layers": [{"atoms": 12, "spacing_from_the_partners_first_layer_A": 1.94}], "pairs_across_the_interface": {"Rh-Al": {"shortest_A": 2.54, "within_3.16_A": {"pairs_per_nm2": 16.0, "mean_A": 2.54}}, "Rh-O": {"shortest_A": 2.33, "within_2.5_A": {"pairs_per_nm2": 16.0, "mean_A": 2.33}}}, "work_of_separation_J_m2": 1.43, "work_of_parting_one_layer_within_the_wire_J_m2": 4.7, "found_by": "learned potentials' searches over translations and the number of the wire's atoms, with the lowest forms relaxed in r²SCAN. The orientation and termination were chosen, and the interface was kept sharp.", "works_between_the_materials": "They're of this form in a slab with the oxide's far face bare, since a second interface raises them."}, "in_the_perfect_crystal": [{"defect": "Cl on a site", "searched": {"PET-MAD": {"starts": 5, "forms": 1}, "r²SCAN": {"forms": 1}}, "forms": [{"form": "A", "Cl": {"neighbours_A": {"Rh": [2.41, 2.41, 2.41, 2.41]}, "next_atom_beyond_those_A": 2.79, "Voronoi_volume_A3": 14.2, "from_the_nearest_Rh_site_A": 0.52, "Bader_charge_e": -0.4}, "over_the_lowest_form_eV": {"r²SCAN": 0.0}}], "lowest_form_over_the_lowest_state_of_Cl_here_eV": {"r²SCAN": 0.0, "PBEsol": 0.0, "RPBE": 0.0}}, {"defect": "Cl in place of Rh, with one Rh vacancy", "searched": {"PET-MAD": {"starts": 20, "forms": 5, "paths": 13}, "r²SCAN": {"forms": 2, "paths": 1, "further_tops_looked_at": 1}}, "forms": [{"form": "A", "Cl": {"neighbours_A": {"Rh": [2.36, 2.36, 2.36, 2.37]}, "next_atom_beyond_those_A": 3.04, "Voronoi_volume_A3": 17.0, "from_the_nearest_Rh_site_A": 1.34, "Bader_charge_e": -0.42}, "emptiest_Rh_site_before_it_was_emptied": {"neighbours_A": {"Rh": [2.69, 2.69, 2.69, 2.69, 2.69, 2.69, 2.69, 2.69, 2.69, 2.69, 2.69, 2.69]}, "next_atom_beyond_those_A": 3.8, "Voronoi_volume_A3": 13.7}, "nearest_atom_to_that_site_now_A": 1.35, "Cl_to_that_A": 1.35, "over_the_lowest_form_eV": {"r²SCAN": 0.0}}, {"form": "B", "Cl": {"neighbours_A": {"Rh": [2.41, 2.41, 2.42, 2.42]}, "next_atom_beyond_those_A": 2.76, "Voronoi_volume_A3": 14.3, "from_the_nearest_Rh_site_A": 0.54, "Bader_charge_e": -0.41}, "emptiest_Rh_site_before_it_was_emptied": {"neighbours_A": {"Rh": [2.69, 2.69, 2.69, 2.69, 2.69, 2.69, 2.69, 2.69, 2.69, 2.69, 2.69, 2.69]}, "next_atom_beyond_those_A": 3.8, "Voronoi_volume_A3": 13.7}, "nearest_atom_to_that_site_now_A": 2.59, "Cl_to_that_A": 4.21, "over_the_lowest_form_eV": {"r²SCAN": 1.24}}], "lowest_form_over_the_lowest_state_of_Cl_here_eV": {"r²SCAN": 0.44, "PBEsol": 0.79, "RPBE": 0.46}, "main_hops": [{"hop": 1, "between_forms": ["A", "B"], "atoms_that_move_A": [["Rh", 2.57], ["Cl", 1.02]], "Cl_at_the_top": {"neighbours_A": {"Rh": [2.35, 2.37, 2.38, 2.38, 2.45]}, "next_atom_beyond_those_A": 2.99, "Voronoi_volume_A3": 15.2, "Bader_charge_e": -0.4}, "top_over_its_two_ends_eV": {"r²SCAN": [2.29, 1.04]}, "top_over_the_lowest_form_eV": {"r²SCAN": 2.29}}], "lowest_route_in_any_direction": {"hops_in_a_repeat": 4, "repeat_A": 2.69, "highest_hop": 1, "migration_barrier_eV": {"r²SCAN": 2.29, "PBEsol": 2.39, "RPBE": 2.13}}}, {"defect": "Cl as an interstitial, or on a site beside an interstitial Rh atom", "searched": {"PET-MAD": {"starts": 44, "forms": 3, "paths": 24}, "r²SCAN": {"forms": 2, "paths": 1}}, "forms": [{"form": "A", "Cl": {"neighbours_A": {"Rh": [2.15, 2.15, 2.15, 2.15, 2.15, 2.15]}, "next_atom_beyond_those_A": 3.34, "Voronoi_volume_A3": 9.9, "from_the_nearest_Rh_site_A": 1.9, "Bader_charge_e": -0.42}, "over_the_lowest_form_eV": {"r²SCAN": 0.0}}, {"form": "B", "Cl": {"neighbours_A": {"Rh": [2.06, 2.06, 2.06, 2.06]}, "next_atom_beyond_those_A": 3.18, "Voronoi_volume_A3": 11.9, "from_the_nearest_Rh_site_A": 1.65, "Bader_charge_e": -0.31}, "over_the_lowest_form_eV": {"r²SCAN": 0.41}}], "lowest_form_over_the_lowest_state_of_Cl_here_eV": {"r²SCAN": 2.51, "PBEsol": 2.51, "RPBE": 2.36}, "main_hops": [{"hop": 1, "between_forms": ["B", "A"], "atoms_that_move_A": [["Cl", 1.65]], "Cl_at_the_top": {"neighbours_A": {"Rh": [2.04, 2.04, 2.05, 2.41, 2.61, 2.61, 2.62]}, "next_atom_beyond_those_A": 3.12, "Voronoi_volume_A3": 11.1, "Bader_charge_e": -0.4}, "top_over_its_two_ends_eV": {"r²SCAN": [0.95, 1.36]}, "top_over_the_lowest_form_eV": {"r²SCAN": 1.36}}], "lowest_route_in_any_direction": {"hops_in_a_repeat": 2, "repeat_A": 2.69, "highest_hop": 1, "migration_barrier_eV": {"r²SCAN": 1.36, "PBEsol": 1.51, "RPBE": 1.23}}}], "at_the_interface": [{"defect": "Cl on a site", "searched": {"PET-MAD": {"starts": 20, "forms": 5}, "r²SCAN": {"forms": 1}}, "forms": [{"form": "A", "Cl": {"height_A": -1.15, "neighbours_A": {"Rh": [2.34, 2.37, 2.45, 2.52, 2.67, 2.77, 2.9], "O": [2.68], "Al": [2.87]}, "next_atom_beyond_those_A": 3.19, "Voronoi_volume_A3": 14.2, "from_the_nearest_Rh_site_A": 0.44, "moment_muB": 0.0}, "over_the_lowest_form_eV": {"r²SCAN": 0.0}}]}, {"defect": "Cl in place of Rh, with one Rh vacancy", "searched": {"PET-MAD": {"starts": 82, "forms": 63, "paths": 467}, "r²SCAN": {"forms": 10, "paths": 7, "further_tops_looked_at": 17}}, "forms": [{"form": "A", "Cl": {"height_A": -0.96, "neighbours_A": {"Rh": [2.3, 2.37, 2.42]}, "next_atom_beyond_those_A": 2.73, "Voronoi_volume_A3": 16.8, "from_the_nearest_Rh_site_A": 1.14, "Bader_charge_e": -0.46, "moment_muB": 0.0}, "emptiest_Rh_site_before_it_was_emptied": {"height_A": -0.97, "neighbours_A": {"O": [2.33], "Al": [2.54], "Rh": [2.61, 2.61, 2.62, 2.62, 2.66, 2.67, 2.71, 2.84, 2.84]}, "next_atom_beyond_those_A": 3.47, "Voronoi_volume_A3": 13.5}, "nearest_atom_to_that_site_now_A": 1.48, "Cl_to_that_A": 1.48, "host_atoms_well_off_their_sites": 1, "over_the_lowest_form_eV": {"r²SCAN": 0.0}}, {"form": "B", "Cl": {"height_A": -0.98, "neighbours_A": {"Rh": [2.29, 2.36, 2.42]}, "next_atom_beyond_those_A": 2.71, "Voronoi_volume_A3": 16.7, "from_the_nearest_Rh_site_A": 1.13, "Bader_charge_e": -0.44, "moment_muB": 0.0}, "emptiest_Rh_site_before_it_was_emptied": {"height_A": -0.97, "neighbours_A": {"O": [2.33], "Al": [2.54], "Rh": [2.61, 2.61, 2.62, 2.62, 2.66, 2.67, 2.71, 2.84, 2.84]}, "next_atom_beyond_those_A": 3.47, "Voronoi_volume_A3": 13.5}, "nearest_atom_to_that_site_now_A": 1.48, "Cl_to_that_A": 1.48, "host_atoms_well_off_their_sites": 1, "over_the_lowest_form_eV": {"r²SCAN": 0.08}}, {"form": "C", "Cl": {"height_A": -0.98, "neighbours_A": {"Rh": [2.31, 2.37, 2.39]}, "next_atom_beyond_those_A": 2.72, "Voronoi_volume_A3": 16.8, "from_the_nearest_Rh_site_A": 1.13, "Bader_charge_e": -0.45, "moment_muB": 0.0}, "emptiest_Rh_site_before_it_was_emptied": {"height_A": -0.97, "neighbours_A": {"O": [2.33], "Al": [2.54], "Rh": [2.61, 2.61, 2.62, 2.62, 2.66, 2.67, 2.71, 2.84, 2.84]}, "next_atom_beyond_those_A": 3.47, "Voronoi_volume_A3": 13.5}, "nearest_atom_to_that_site_now_A": 1.48, "Cl_to_that_A": 1.48, "host_atoms_well_off_their_sites": 1, "over_the_lowest_form_eV": {"r²SCAN": 0.1}}, {"form": "D", "Cl": {"height_A": -1.04, "neighbours_A": {"Al": [2.19], "Rh": [2.33, 2.34, 2.57]}, "next_atom_beyond_those_A": 2.85, "Voronoi_volume_A3": 16.6, "from_the_nearest_Rh_site_A": 1.28, "Bader_charge_e": -0.64, "moment_muB": 0.0}, "emptiest_Rh_site_before_it_was_emptied": {"height_A": -0.97, "neighbours_A": {"O": [2.33], "Al": [2.54], "Rh": [2.61, 2.61, 2.62, 2.62, 2.66, 2.67, 2.71, 2.84, 2.84]}, "next_atom_beyond_those_A": 3.47, "Voronoi_volume_A3": 13.5}, "nearest_atom_to_that_site_now_A": 1.56, "Cl_to_that_A": 1.56, "host_atoms_well_off_their_sites": 1, "over_the_lowest_form_eV": {"r²SCAN": 0.55}}, {"form": "E", "Cl": {"height_A": -1.04, "neighbours_A": {"Al": [2.19], "Rh": [2.33, 2.33, 2.56]}, "next_atom_beyond_those_A": 2.87, "Voronoi_volume_A3": 16.6, "from_the_nearest_Rh_site_A": 1.31, "Bader_charge_e": -0.64, "moment_muB": 0.0}, "emptiest_Rh_site_before_it_was_emptied": {"height_A": -0.97, "neighbours_A": {"O": [2.33], "Al": [2.54], "Rh": [2.61, 2.61, 2.62, 2.62, 2.66, 2.67, 2.71, 2.84, 2.84]}, "next_atom_beyond_those_A": 3.47, "Voronoi_volume_A3": 13.5}, "nearest_atom_to_that_site_now_A": 1.53, "Cl_to_that_A": 1.53, "host_atoms_well_off_their_sites": 1, "over_the_lowest_form_eV": {"r²SCAN": 0.55}}, {"form": "F", "Cl": {"height_A": -1.55, "neighbours_A": {"Rh": [2.41, 2.45, 2.47, 2.5, 2.78, 2.86], "Al": [2.63]}, "next_atom_beyond_those_A": 3.04, "Voronoi_volume_A3": 16.3, "from_the_nearest_Rh_site_A": 0.84, "moment_muB": 0.0}, "emptiest_Rh_site_before_it_was_emptied": {"height_A": -3.13, "neighbours_A": {"Rh": [2.69, 2.69, 2.69, 2.69, 2.69, 2.69, 2.69, 2.69, 2.69, 2.71, 2.71, 2.71]}, "next_atom_beyond_those_A": 3.71, "Voronoi_volume_A3": 13.8}, "nearest_atom_to_that_site_now_A": 1.89, "Cl_to_that_A": 1.89, "host_atoms_well_off_their_sites": 1, "over_the_lowest_form_eV": {"r²SCAN": 1.42}}, {"form": "G", "Cl": {"height_A": -1.57, "neighbours_A": {"Rh": [2.41, 2.44, 2.47, 2.48, 2.79, 2.86], "Al": [2.65]}, "next_atom_beyond_those_A": 3.04, "Voronoi_volume_A3": 16.3, "from_the_nearest_Rh_site_A": 0.86, "Bader_charge_e": -0.5, "moment_muB": 0.0}, "emptiest_Rh_site_before_it_was_emptied": {"height_A": -3.13, "neighbours_A": {"Rh": [2.69, 2.69, 2.69, 2.69, 2.69, 2.69, 2.69, 2.69, 2.69, 2.71, 2.71, 2.71]}, "next_atom_beyond_those_A": 3.71, "Voronoi_volume_A3": 13.8}, "nearest_atom_to_that_site_now_A": 1.86, "Cl_to_that_A": 1.86, "host_atoms_well_off_their_sites": 1, "over_the_lowest_form_eV": {"r²SCAN": 1.43}}], "main_hops": [{"hop": 1, "between_forms": ["A", "one that isn't listed"], "atoms_that_move_A": [["Rh", 2.66], ["Cl", 1.61]], "Cl_at_the_top": {"height_A": -1.11, "neighbours_A": {"Rh": [2.33, 2.33, 2.4, 2.44, 2.49, 2.76], "O": [2.67], "Al": [2.86]}, "next_atom_beyond_those_A": 2.96, "Voronoi_volume_A3": 13.5, "Bader_charge_e": -0.43, "moment_muB": 0.02}, "top_over_the_lowest_form_eV": {"r²SCAN": 2.1}}, {"hop": 2, "between_forms": ["C", "C"], "atoms_that_move_A": [["Rh", 2.8], ["Cl", 1.33]], "Cl_at_the_top": {"height_A": -1.1, "neighbours_A": {"Rh": [2.31, 2.32, 2.41, 2.59, 2.75], "O": [2.64], "Al": [2.78]}, "next_atom_beyond_those_A": 2.9, "Voronoi_volume_A3": 14.4, "Bader_charge_e": -0.46, "moment_muB": 0.01}, "top_over_its_two_ends_eV": {"r²SCAN": [2.02, 2.02]}, "top_over_the_lowest_form_eV": {"r²SCAN": 2.12}}, {"hop": 3, "between_forms": ["D", "G"], "atoms_that_move_A": [["Rh", 2.76], ["Cl", 1.19]], "Cl_at_the_top": {"height_A": -1.1, "neighbours_A": {"Rh": [2.33, 2.38, 2.4, 2.45, 2.53, 2.72], "O": [2.62], "Al": [2.75]}, "next_atom_beyond_those_A": 2.94, "Voronoi_volume_A3": 13.3, "Bader_charge_e": -0.46, "moment_muB": 0.0}, "top_over_its_two_ends_eV": {"r²SCAN": [1.58, 0.7]}, "top_over_the_lowest_form_eV": {"r²SCAN": 2.13}}, {"hop": 4, "between_forms": ["E", "F"], "atoms_that_move_A": [["Rh", 2.75], ["Cl", 0.98]], "Cl_at_the_top": {"height_A": -1.1, "neighbours_A": {"Rh": [2.32, 2.38, 2.41, 2.46, 2.51, 2.72], "O": [2.63], "Al": [2.73]}, "next_atom_beyond_those_A": 2.95, "Voronoi_volume_A3": 13.3, "Bader_charge_e": -0.47, "moment_muB": 0.0}, "top_over_its_two_ends_eV": {"r²SCAN": [1.6, 0.72]}, "top_over_the_lowest_form_eV": {"r²SCAN": 2.15}}], "lowest_route_along_[-101]": {"hops_in_a_repeat": 12, "repeat_A": {"[-101]": 4.03, "[1-21]": 2.33}, "highest_hop": 4, "migration_barrier_eV": {"r²SCAN": 2.15, "PBEsol": 2.13, "RPBE": 2.01}}, "lowest_route_along_[1-21]": {"hops_in_a_repeat": 12, "repeat_A": {"[-101]": 4.03, "[1-21]": 2.33}, "highest_hop": 4, "migration_barrier_eV": {"r²SCAN": 2.15, "PBEsol": 2.13, "RPBE": 2.01}}}, {"defect": "Cl as an interstitial, or on a site beside an interstitial Rh atom", "not_calculated": "The learned potential put this defect's forms, and any routes that it found, over 1 eV above another's."}], "no_result": "These searches give no activation energy along the interface, since its energies there include the clean cell's own gain.", "run_times": ["search for forms and paths on the learned potential PET-MAD, 22 runs (107 to 164 atoms): 2 to 3,110 s each on 8 vCPUs (AMD EPYC, Intel Xeon).", "search for forms and paths on the learned potential PET-MAD, 2 runs (163 to 165 atoms): 4,261 to 10,690 s each on 16 vCPUs (AMD EPYC).", "r²SCAN relaxations of forms, paths and saddles in the DFT code, 29 runs (163 to 164 atoms): 143 to 3,424 s each on 16 vCPUs (AMD EPYC, Intel Xeon).", "r²SCAN single point, with a search for lower electronic states, in the DFT code, 16 runs (107 to 164 atoms): 39 to 142 s each on one H100.", "PBEsol stresses of the perfect crystal, for its lattice, in the DFT code (1 atoms): 6 s on 16 vCPUs (AMD EPYC).", "PBEsol single point, with a search for lower electronic states, in the DFT code, 8 runs (108 to 164 atoms): 22 to 48 s each on one H100.", "RPBE stresses of the perfect crystal, for its lattice, in the DFT code (1 atoms): 5 s on 16 vCPUs (AMD EPYC).", "RPBE single point, with a search for lower electronic states, in the DFT code, 8 runs (108 to 164 atoms): 24 to 40 s each on one H100.", "r²SCAN single point, with a search for lower electronic states, in the DFT code, in which at least one calculation stopped for want of memory, 2 runs (163 atoms): 3,358 to 3,592 s each on 16 vCPUs (AMD EPYC 9755, Intel Xeon 6975P-C).", "r²SCAN single point, with a search for lower electronic states, in the DFT code, 2 runs (108 to 164 atoms): 37 to 96 s each on one H200.", "PBEsol single point, with a search for lower electronic states, in the DFT code (164 atoms): 34 s on one H200.", "RPBE single point, with a search for lower electronic states, in the DFT code (164 atoms): 40 s on one H200.", "r²SCAN relaxations of forms, paths and saddles in the DFT code, 7 runs (107 to 109 atoms): 417 to 1,403 s each on 8 vCPUs (AMD EPYC, Intel Xeon).", "PBEsol single point, with a search for lower electronic states, in the DFT code, 2 runs (107 atoms): 244 to 277 s each on 16 vCPUs (Intel Xeon).", "RPBE single point, with a search for lower electronic states, in the DFT code, 2 runs (107 atoms): 240 to 263 s each on 16 vCPUs (AMD EPYC, Intel Xeon).", "r²SCAN single point, with a search for lower electronic states, in the DFT code, 3 runs (109 atoms): 480 to 625 s each on 16 vCPUs (AMD EPYC, Intel Xeon)."]}